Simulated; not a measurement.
{"series": "Adsorption of RuCpEt(CO)2 on metals with adsorbed O", "what_changes": "the metal, with its usual cover of O", "about": "These values are gathered from the members' own records, and the series may have further members that aren't given here. A pair of members is compared in the methods that have both. The methods disagree on it if two put it in opposite orders, each by more than any stated margin, and it's otherwise too close to tell if one is within that margin. Signs are counted likewise. A percentage is null where the mean size is within the margin. Agreement between methods doesn't show that they're right.", "quantities": [{"quantity": "adsorption energy, in eV", "methods_and_checks": ["Plane-wave PAW DFT, with one adsorbate in a periodic slab's cell. A learned potential proposed the poses, r²SCAN+rVV10 relaxed the best, and the other functionals took its lowest structure, which they relaxed again on metals and left as it was elsewhere, so another form may be lower in them. Each value is for the lowest structure found in which the adsorbate stays whole, counted from the clean slab and the free adsorbate, and is negative for binding. A member that reacted in every start, or in effect in its lowest structure, is missing. Reactions weren't searched for and no barrier was calculated, so a member with no remark on a lower product may be only metastable too. Members can also differ in their cell, as each one's coverage shows, and unlike surfaces in their slab's thickness and in how fully they're ended."], "members": [{"member": "Mo(110), with half a layer of O in threefold hollows (2×1)", "note": "0.9 per nm²; C bonded to the surface's Mo at 2.26 Å; its class is unchecked against measurements", "r²SCAN+rVV10": -1.51, "rev-vdW-DF2": -1.18, "vdW-DF2": -0.09}, {"member": "Ru(0001), with a quarter layer of O in hcp hollows (2×2)", "note": "1.0 per nm²; C bonded to the surface's Ru at 2.17 Å; the search also met a lower product of a reaction, at -3.54 eV in r²SCAN+rVV10; its class is unchecked against measurements", "r²SCAN+rVV10": -2.76, "rev-vdW-DF2": -2.34, "vdW-DF2": -0.6}, {"member": "W(110), with half a layer of O in threefold hollows (2×1)", "note": "0.9 per nm²; C bonded to the surface's W at 2.26 Å; its class is unchecked against measurements", "r²SCAN+rVV10": -1.55, "rev-vdW-DF2": -1.19, "vdW-DF2": -0.01}], "agreement": {"margin": 0.05, "all methods": {"on_each_member's_sign": {"agree": 2, "disagree": 0, "too_close_to_tell": 1}, "on_each_pair's_order": {"agree": 2, "disagree": 0, "too_close_to_tell": 1}}, "rev-vdW-DF2 against r²SCAN+rVV10": {"on_each_member's_sign": {"agree": 3, "disagree": 0}, "on_each_pair's_order": {"agree": 2, "disagree": 0, "too_close_to_tell": 1}, "mean_difference": 0.37, "mean_absolute_difference_as_percent_of_the_mean_size": 19.1, "mean_absolute_difference_in_changes_between_members_as_percent_of_their_mean_size": 7.2}, "vdW-DF2 against r²SCAN+rVV10": {"on_each_member's_sign": {"agree": 2, "disagree": 0, "too_close_to_tell": 1}, "on_each_pair's_order": {"agree": 2, "disagree": 0, "too_close_to_tell": 1}, "mean_difference": 1.71, "mean_absolute_difference_as_percent_of_the_mean_size": 88.0, "mean_absolute_difference_in_changes_between_members_as_percent_of_their_mean_size": 59.2}}}]}